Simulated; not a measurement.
{"formula": "K3LuSb2O6", "space_group": "P-3m1", "property": "Bader charges", "method": {"name": "r²SCAN, with Bader's analysis of the density", "program": "our DFT code", "known_error": "In our tests on over 100 crystals, our DFT code's and VASP's mean charges of an element differed by 0.01 e in the median, and by about 0.3 e at most, in perchlorates, where our DFT code's match a calculation with all the electrons."}, "notes": ["A Bader charge is not an oxidation state: in a salt it's usually smaller, and in an alloy it also counts how the atoms share the space.", "Our own script averages the atoms' charges, and gives any maximum of the density on a bond between two like atoms of a non-metal or metalloid to those atoms.", "The values leave out spin–orbit coupling.", "The remaining notes are on the crystal's structure and ground state.", "The gap in r²SCAN is typically 20 to 30% too narrow, by our tests."], "structure": {"cell": {"a": 5.992, "c": 7.067}, "sites": [["K", "1a", 0, 0, 0], ["K", "2d", "1/3", "2/3", 0.3536], ["Lu", "1b", 0, 0, 0.5], ["Sb", "2d", "1/3", "2/3", 0.8203], ["O", "6i", 0.171, 0.829, 0.6869]], "relaxed_in": "r²SCAN", "starting_structure": "a guess, made by putting other elements into another crystal's structure, and relaxing or resizing it with learned potentials"}, "values": {"mean_charges_e": {"K": 0.83, "Lu": 2.25, "Sb": 1.73, "O": -1.37}, "mean_basin_volumes_Å3": {"K": 19.1, "Lu": 11.8, "Sb": 26.0, "O": 16.4}}, "ground_state": {"method": "r²SCAN", "program": "our DFT code", "energy_above_hull_meV_per_atom": 0, "magnetic_order": "none"}, "run_times": {"this_property": ["Our DFT code, r²SCAN single point with Bader charges (12 atoms, 243 k-points): 22 s on 4 vCPUs (Intel Xeon)."]}}